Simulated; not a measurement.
{"film": "amorphous InGaZnO₄ (cooled at 3 K/ps)", "defect": "an added O₂ molecule", "series": "O₂ molecules in amorphous InGaZnO₄ (cooled at 3 K/ps), from site to site", "method": "Plane-wave PAW DFT in our DFT code, at the one k-point (¼, ¼, ¼) and at the film's own fixed lattice. r²SCAN found the structures, with the middle of a smooth cutoff at 330 eV in the searches and then at 540 eV. HSE06, DD-PBE0 and HISS are single points at those structures, at 510 eV. DD-PBE0 has 1/ε∞ = 0.275 of exact exchange, by the film's calculated ε∞, and HISS is a double range-separated hybrid. An even number of electrons was relaxed without spin, and then tested for a lower magnetic state in r²SCAN, but not in the hybrids. \"HSE06, relaxed\" is no single point, but has each structure converged again in HSE06. At each charge DFT relaxed starting structures about the site. Where a first round of those gave a form of the wanted sort, with an even number of electrons, a learned potential proposed more. The lowest form of that sort was taken, which needn't be the lowest in the cell. Where hops were searched, it then settled, step by step, into any lower minimum that it reaches with its charge kept, either over less than 0.2 eV or, if that minimum is no hop away, by a way no higher than its lowest hop. The film wasn't annealed about it. The two added O stay bonded: as a molecule at 0, a superoxide at −1 and a peroxide at −2. Unlike other even forms, the molecule was relaxed with spin, as a triplet, and has to keep at least 1.4 of its spin of 2 on its own atoms. Two separate added O may lie lower, and so may the charge −4, as two oxide ions. The first starts lay within about 3.5 Å of the chosen O, and were followed wherever they relaxed to. No dispersion correction was added, which would lower a molecule's energy in the film. Its turning and rattling are treated as harmonic vibrations, which is crude in a wide void. A hop moves the defect by over 1.5 Å, or changes which anions are bonded to each other. It keeps its charge all the way, and in r²SCAN has a barrier back of at least 0.15 eV. Ways on which the charge leaves for a band weren't aimed at, and don't count. A hop may only cross the void that it's in, and leaving that can take several times as much, so the lowest doesn't show how mobile it is. It starts beside its cell's widest void, so the barriers to leaving that are probably higher than those between narrower places. Only the triplet's moves to other voids were aimed at, and at most sites only to those in which the molecule has at least 1.6 of its spin. That shuts out narrow voids, and any where it shares its spin with the film's O. A way counts if it keeps 1.4 at every minimum, though it may have less at a saddle. Splitting, or bonding to the film's O as a singlet, may be easier. A hop's barrier is r²SCAN's highest saddle over the start, with no zero-point energy or correction for images. Where it has several, those within 0.1 eV of that one were tested too, and some lower ones, as where its prefactor is large. Its rate adds the waiting time over any of them that lengthens the wait by a quarter or more in some method. An untested one may still be the slowest. A rate is along that one way, and counts no time in any minimum but the start. A hop's end may fall further. A single hop may be undone, so these aren't the activation energies of diffusion. Climbing-image nudged elastic bands (NEBs) ran towards the likeliest neighbouring minima. A saddle was sought at each hump, and any that converged was relaxed down both sides, until saddles, or NEBs with no hump, joined the two ends, or a few rounds had run. The lowest hops found are given, with each sort of end in turn. Rates are from harmonic transition-state theory with quantum modes and no thermal expansion, times Skodje and Truhlar's tunnelling factor for a parabolic barrier. A prefactor is one saddle's rate divided by exp(−barrier/kT), so it includes the zero-point energy, which the barrier leaves out. Every method's rate has r²SCAN's prefactor, in which any other mode within 15 cm⁻¹ of zero counts as 15. The modes are the whole cell's, at the lower cutoff. Structures and charges are r²SCAN's. A way that was still unjoined after a few rounds of NEBs was dropped, unless those put it under every joined hop, in which case more were run. In, Ga and Zn count as bonded to O, F or N within 2.65, 2.35 and 2.5 Å, and to Cl within 0.35 more. Two anions are bonded within 2.1 Å, or 2.3 with Cl. A metal's count of O leaves out an added O₂. Its bond to O is broken or made if it passes that length by 0.15 Å on both sides.", "film's_making": "The film is modelled by 8 cubic, periodic and stoichiometric cells of 168 atoms, with no surface and no hydrogen of their own. A learned potential cooled each from a melt, at 3 K/ps from 1,900 to 700 K, at no pressure. r²SCAN relaxed the cells to zero pressure, though a cube keeps a shear stress of about 1 GPa, and aged them: it put a vacancy (neutral, and +2) or a proton at each O, or a hydride beside each metal atom, relaxed, undid that and relaxed again, and kept any form that was over 0.04 eV lower with no O–O or metal–metal bond. A wider search can still find lower ones. A sputtered or ALD film isn't made so, and its structure may differ.", "known_errors": "At 14 sites of seven such defects in two compositions, r²SCAN's search was repeated with about twice the starts and paths. Two, of F and Cl in an O's place, found lower starts and hadn't ended. Of the others' 14 lowest barriers, eight stayed within 0.05 eV, and six fell, by 3 to 23%, so a lower hop is often missed. Converged again in cells four times as large, in r²SCAN at the lower cutoff, 13 barriers moved by 0.06 eV (root mean square; 4% of their mean), and one of them by about 20%. Another, which moves 26 atoms, didn't converge there. At the same structures, 94 r²SCAN barriers, none of them O₂'s, differed in VASP by 0.05 eV (root mean square; 4% of their mean), and the oxide ion's by 9%. Against the RPA at the same structures, 131 barriers of F, Cl, N₂ and the oxide ion differed by 8% in r²SCAN, 4% in HSE06, 5% in DD-PBE0 and 14% in HISS (root mean squares, over their mean of 1.3 eV). These defects' prefactors weren't tested, and nor was the harmonic approximation.", "lab_check": "We know of no measured barrier or rate that is surely this defect's, so these values are unchecked.", "cell": {"atoms": "In24 Ga24 Zn24 O96", "side_Å": 12.9, "film's_density_g/cm³": 5.88}, "site": "cell 7, site 129, an O that was chosen beside its cell's widest void", "charges": [{"charge": "0", "start": {"it_is": "a triplet O₂ molecule", "bonds": ["O–O at 1.208 Å"], "its_anions": [{"atom": "O", "its_metals_(and_how_many_O_each_has)": "none", "Bader_charge_e": -0.02, "spin": 0.95}, {"atom": "O", "its_metals_(and_how_many_O_each_has)": "none", "Bader_charge_e": -0.1, "spin": 0.86}]}, "other_charges'_lowest_forms,_with_electrons_at_the_conduction_edge": {"−1": {"away_Å": 4.0, "over_this_start,_with_that_move_but_no_barrier_eV": {"r²SCAN": -0.27, "HSE06": -0.4, "DD-PBE0": -0.79, "HISS": -0.79, "HSE06, relaxed": -0.47}}, "−2": {"away_Å": 2.6, "over_this_start,_with_that_move_but_no_barrier_eV": {"r²SCAN": -0.79, "HSE06": -1.14, "DD-PBE0": -1.94, "HISS": -1.99, "HSE06, relaxed": -1.25}}}, "search": "12 relaxations at neighbouring places, 4 NEBs and 4 saddles, some of which may be the same", "hops": [{"hop": "O₂ moves to another place", "its_move_Å": 4.5, "saddles_on_the_way": 1, "film's_change": {"furthest_move": "O by 4.63 Å", "move_over_0.5_Å": "2 O", "bonds_broken": "1 Zn–O"}, "saddle": {"its_unstable_mode_moves_most": "O", "bonds": ["O–O at 1.224 Å"], "its_anions": [{"atom": "O", "its_metals_(and_how_many_O_each_has)": "none", "Bader_charge_e": -0.12, "spin": 0.86}, {"atom": "O", "its_metals_(and_how_many_O_each_has)": "Zn at 2.47 Å (4 O)", "Bader_charge_e": -0.04, "spin": 0.94}], "moving_O's_metals": "Zn at 2.47 Å (4 O)", "atoms_within_3.5_Å_of_the_moving_O_xyz": "O 0.00 0.00 0.00; O -1.11 0.24 -0.45; O -1.11 -2.06 0.74; Zn 0.30 2.44 -0.12; O 0.97 1.55 -1.71; O 1.51 1.52 1.45; Ga -1.30 -2.15 -1.10; Zn -1.99 -0.78 1.93; O -0.63 -1.15 -2.62; O 2.04 -1.46 1.55; O -1.58 2.55 0.38; Ga 0.42 0.35 -3.03; Ga 2.49 0.15 2.12; In 0.44 -2.36 2.36", "imaginary_wavenumber_cm⁻¹": 78}, "end": {"it_is": "a triplet O₂ molecule", "bonds": ["O–O at 1.221 Å"], "its_anions": [{"atom": "O", "its_metals_(and_how_many_O_each_has)": "Zn at 2.43 Å (4 O)", "Bader_charge_e": -0.07, "spin": 0.88}, {"atom": "O", "its_metals_(and_how_many_O_each_has)": "none", "Bader_charge_e": -0.14, "spin": 0.82}]}, "end_over_the_start_eV": {"r²SCAN": 0.5, "HSE06": 0.65, "DD-PBE0": 0.67, "HISS": 0.76, "HSE06, relaxed": 0.64}, "barrier_eV": {"r²SCAN": 2.53, "HSE06": 2.74, "DD-PBE0": 2.78, "HISS": 3.04, "HSE06, relaxed": 2.74}, "barrier's_range_across_methods": {"eV": 0.51, "percent_of_their_mean": 19}, "zero-point_change_eV": -0.07, "rates": {"100 °C": {"prefactor_THz": 77.0, "log10_of_the_rate_per_second": {"r²SCAN": -20.3, "HSE06": -23.2, "DD-PBE0": -23.7, "HISS": -27.2, "HSE06, relaxed": -23.1}, "range_in_decades": 6.9}, "250 °C": {"prefactor_THz": 58.0, "log10_of_the_rate_per_second": {"r²SCAN": -10.6, "HSE06": -12.7, "DD-PBE0": -13.0, "HISS": -15.6, "HSE06, relaxed": -12.6}, "range_in_decades": 4.9}, "400 °C": {"prefactor_THz": 51.0, "log10_of_the_rate_per_second": {"r²SCAN": -5.2, "HSE06": -6.8, "DD-PBE0": -7.1, "HISS": -9.1, "HSE06, relaxed": -6.8}, "range_in_decades": 3.8}}}], "notes": ["In r²SCAN, HSE06, DD-PBE0, HISS and relaxed HSE06, another charge's lowest form lies under the top of every hop that was found, so it may sooner change its charge in a film that has free electrons. Doing so in place may take more."]}], "note_on_the_runs": "A run of rough relaxations has up to four, with the time of all and the steps of the longest.", "run_times": ["rough r²SCAN relaxations of a search, in our DFT code, 3 runs (170 atoms): 918 to 1,178 s each on 8 vCPUs (AMD EPYC).", "rough r²SCAN bands, with their saddles and descents, in our DFT code, 4 runs (170 atoms): 2,351 to 6,506 s each on 8 vCPUs (AMD EPYC).", "r²SCAN saddle search and single point, in our DFT code (170 atoms): 555 s on 16 vCPUs (AMD EPYC).", "single points in HSE06, DD-PBE0, HISS, with the search for lower states, in our DFT code, 2 runs (170 atoms): 180 to 270 s each on one H100.", "HSE06 saddle search and single point, in our DFT code (170 atoms): 147 s on one H100.", "r²SCAN relaxation and single point, in our DFT code (170 atoms): 1,143 s on 16 vCPUs (Intel Xeon).", "HSE06 relaxation and single point, in our DFT code (170 atoms): 73 s on one H100.", "the whole cell's rough r²SCAN force constants, by finite differences, in our DFT code, 2 runs (170 atoms): 309 to 317 s each on one H100."]}